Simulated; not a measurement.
{"formula": "Sr2SiTe2S2", "space_group": "P2_1/m", "property": "lattice thermal conductivity", "of": {"temperature_K": 300}, "method": {"name": "the phonons' Boltzmann equation with three-phonon, four-phonon and isotope scattering, and wave-like tunnelling between branches, on forces from r²SCAN+rVV10", "program": "The DFT code, phono3py 4.13 and FourPhonon 1.3, with our own scripts for the force constants", "known_error": "In our test of r²SCAN near 300 K on 44 crystals that are bonded in three dimensions, it lay typically 13% above single crystals' measured values and 50% above polycrystals', and one in ten was off by a factor of 2."}, "notes": ["Te and S are ordered here on sites with like surroundings, over which a real sample may mix them at random. The conductivity is the ordered model's. Scattering by disorder is left out, so the disordered alloy's may be several times lower, above all where it mixes unlike masses.", "The conductivity is a mean over directions, for the perfect lattice as it is at 0 K, whether or not that survives to this temperature.", "The force constants were fitted to the forces in 100 randomly displaced supercells, with Born charges found by perturbation theory with r²SCAN.", "The strongest bonds set the cubic forces' share, which says little of a loosely held atom.", "The carriers' medians are weighted by the heat that each mode carries, and that of the free path needn't be the product of the other two. These medians follow whichever modes still carry the heat, so more scattering can raise them.", "Branches are counted from the lowest at each wavevector.", "The phonons' mesh has 567 wavevectors, and a listed mode's share of the heat is that of all its equivalent wavevectors together. The modes nearest Γ also stand for the longer waves that the mesh misses, so their shares, and those of the lowest frequencies, depend on the mesh.", "Tunnelling between branches is in the conductivity, and is left out of the shares of the heat and of the medians.", "An element's sites are numbered in the order in which the structure lists them.", "Wavevectors q are in the reciprocal axes of the conventional cell.", "The values leave out spin–orbit coupling.", "The remaining notes are on the crystal's structure and ground state.", "The gap in r²SCAN+rVV10 is typically 20 to 30% too narrow, by our tests."], "structure": {"cell": {"a": 7.127, "b": 6.79, "c": 8.57, "beta": 107.42}, "sites": [["Sr", "2e", 0.2045, 0.25, 0.05], ["Sr", "2e", 0.217, 0.25, 0.5551], ["Si", "2e", 0.7834, 0.25, 0.6945], ["Te", "2e", 0.6057, 0.25, 0.9052], ["Te", "2e", 0.6044, 0.25, 0.3969], ["S", "4f", 0.0197, 0.5058, 0.2555]], "relaxed_in": "r²SCAN+rVV10", "starting_structure": "a guess, made by putting other elements into another crystal's structure, and relaxing or resizing it with learned potentials"}, "values": {"conductivity_W_per_m_K": 1.1, "conductivity_by_axis_W_per_m_K": {"a": 1.1, "b": 1.1, "c": 1.1}, "principal_conductivities_W_per_m_K": [1.1, 1.1, 1.1], "isotopically_pure_conductivity_W_per_m_K": 1.1, "conductivity_in_100_nm_grains_W_per_m_K": 0.85, "conductivity_by_axis_within_one_100_nm_grain_W_per_m_K": {"a": 0.77, "b": 0.97, "c": 0.8}, "frequency_below_which_heat_is_carried_in_100_nm_grains_cm-1": {"50%": 40, "90%": 149}, "percent_of_heat_by_the_lowest_three_branches_in_100_nm_grains": 62, "lattice_thermal_diffusivity_mm2_per_s": 0.82, "isochoric_heat_capacity_MJ_per_m3_K": 1.35, "heat_carriers": {"median_free_path_nm": 18, "median_speed_km_per_s": 1.9, "median_lifetime_ps": 8.7, "percent_of_heat_capacity_that_carries_half_the_heat": 0.72}, "frequency_below_which_heat_is_carried_cm-1": {"50%": 32, "90%": 123}, "percent_of_heat_by_frequency_cm-1": {"0 to 20": 27, "20 to 40": 34, "40 to 60": 15, "60 to 80": 7, "80 to 100": 3, "100 to 120": 2, "120 to 140": 2, "140 to 160": 3, "160 to 180": 1, "over 180": 5}, "percent_of_heat_by_branch": {"1": 28, "2": 20, "3": 23, "4": 2, "5": 1, "6": 2, "7 to 42": 24}, "modes_that_carry_the_most_heat": [{"branch": 3, "at": "q = (1/9, 0, 0)", "equivalent_wavevectors": 2, "frequency_cm-1": 19, "speed_km_per_s": 3.4, "lifetime_ps": 72, "percent_of_heat": 5.3}, {"branch": 1, "at": "q = (1/9, 0, −1/7)", "equivalent_wavevectors": 2, "frequency_cm-1": 12, "speed_km_per_s": 2.2, "lifetime_ps": 88, "percent_of_heat": 3.1}, {"branch": 3, "at": "q = (0, 0, 1/7)", "equivalent_wavevectors": 2, "frequency_cm-1": 22, "speed_km_per_s": 3.9, "lifetime_ps": 22, "percent_of_heat": 2.4}, {"branch": 2, "at": "q = (0, 0, 1/7)", "equivalent_wavevectors": 2, "frequency_cm-1": 13, "speed_km_per_s": 3.0, "lifetime_ps": 32, "percent_of_heat": 2.1}, {"branch": 1, "at": "q = (1/9, 0, 1/7)", "equivalent_wavevectors": 2, "frequency_cm-1": 15, "speed_km_per_s": 1.9, "lifetime_ps": 83, "percent_of_heat": 1.6}, {"branch": 3, "at": "q = (1/9, 0, −1/7)", "equivalent_wavevectors": 2, "frequency_cm-1": 27, "speed_km_per_s": 3.9, "lifetime_ps": 14, "percent_of_heat": 1.5}, {"branch": 3, "at": "q = (0, 1/9, 0)", "equivalent_wavevectors": 2, "frequency_cm-1": 21, "speed_km_per_s": 3.6, "lifetime_ps": 17, "percent_of_heat": 1.5}, {"branch": 1, "at": "q = (0, 1/9, 0)", "equivalent_wavevectors": 2, "frequency_cm-1": 11, "speed_km_per_s": 2.0, "lifetime_ps": 54, "percent_of_heat": 1.4}], "heat_capacity_weighted_anharmonic_linewidth_percent_of_frequency": 3.1, "cubic_forces_at_classical_thermal_displacements_percent_of_harmonic": 18, "four_phonon_percent_of_heat_carrying_phonons_scattering": 12, "tunnelling_percent_of_conductivity": 11}, "ground_state": {"method": "r²SCAN+rVV10", "program": "dft", "energy_above_hull_meV_per_atom": 0, "magnetic_order": "none"}, "notes_on_the_results": {"notes": ["The direction of the lowest principal value lies 25° from c.", "The conductivity would be 15% higher without four-phonon scattering, and unchanged in the relaxation-time approximation.", "Our own correction for the longest sound waves, which phono3py's mesh samples poorly, gives 13% of the conductivity.", "The grains' walls are taken to scatter every phonon. The conductivity in grains includes 0.12 W/(m K) of tunnelling, which was calculated again with the walls' scattering added to the modes' widths. The values by axis within one grain include tunnelling.", "Tunnelling isn't calculated again for the mean values without four-phonon scattering and with one isotope of each element, but is held at 0.12 W/(m K).", "By the fitted force constants, the lowest optical mode at Γ is 49 cm⁻¹, moving the atoms mostly along b, with 65% of its kinetic energy on Te (64% on Te2) and 28% on Sr (28% on Sr1); and the lowest mode of the waves that double the cell, at q = (1/2, 0, 1/2), is 31 cm⁻¹, with 55% of its kinetic energy on Te (29% on Te2 and 26% on Te1) and 30% on Sr (16% on Sr1 and 14% on Sr2). Under 40 cm⁻¹ the fit can be off by tens of cm⁻¹, and can hide a weak instability. A mode can be low because its atoms are heavy, so these shares needn't show which atom is held most loosely.", "A separate calculation of its harmonic spectrum, by frozen waves, found no imaginary mode at its own wavevectors."]}, "run_times": {"this_property": ["Drawing of randomly displaced supercells: 2 s on 4 vCPUs (Intel Xeon).", "r²SCAN+rVV10 single point, 104 runs: from 10 s (42 atoms, 6 k-points) to 38 s (70 atoms, 12 k-points) on 16 vCPUs (AMD EPYC), summing to 30 min.", "r²SCAN DFPT permittivity and Born charges with their ground state (14 atoms, 40 k-points, further k-points of its own for the field's response): 73 s on 16 vCPUs (AMD EPYC).", "phono3py and FourPhonon, phonon Boltzmann transport with three-phonon scattering and randomly sampled four-phonon processes, after a fit of force constants to given forces (14 atoms, 567 three-phonon q-points): 5.5 min on 16 vCPUs (AMD EPYC).", "Together these used 9.9 vCPU-hours."]}}